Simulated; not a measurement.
{"film": "amorphous Ga–Zn oxide (Ga:Zn = 2:1)", "defect": "a doubly ionised oxygen vacancy", "series": "Oxygen vacancies in whole cells of amorphous In–Ga–Zn oxides, from film to film", "method": "Plane-wave PAW DFT in our DFT code, at the one k-point (¼, ¼, ¼) and at the film's own fixed lattice. r²SCAN found the structures, with the middle of a smooth cutoff at 330 eV in the searches and then at 540 eV. HSE06, DD-PBE0 and HISS are single points at those structures, at 510 eV. DD-PBE0 has 1/ε∞ = 0.313 of exact exchange, by the film's calculated ε∞, and HISS is a double range-separated hybrid. An even number of electrons was relaxed without spin, and then tested for a lower magnetic state in r²SCAN, but not in the hybrids. \"HSE06, relaxed\" has each structure converged again in HSE06. The search alone was at the k-point (½, ½, ½). A site is named by the metals about its O in the perfect film. A vacancy's site is the O's place that is left over when all O are matched to those by the least movement. The vacancy was relaxed at every O, and again with each near O halfway into it. Further starts came from a learned potential, which relaxed nine hard shakes at every O, and annealed the 16 lowest sites for 16 ps at up to 900 K. The neutral vacancy was relaxed at every O and about the lowest ionised forms, with metals drawn together, but had no anneal of its own, which may raise the level. A neutral form counts only if it keeps its electrons, though one that gives them to the conduction band may lie lower. A minimum or a hop wasn't kept if its atoms that move over 0.5 Å (16 or more, for a neutral form) form a chain across the cell, and so join their own images. A glass can relax for good when it's disturbed. So at low or limiting minima the defect was undone and the film relaxed, and any gain of over 0.05 eV was added back there, and at each minimum that is nearer to that film than to the first. That test can miss a gain, so a low site may still owe some of its depth to one. It can also find a gain that a form hadn't taken, which puts that form too high. A vacancy's O was put back in its own place and in other holes, 24 of them for the lowest sites. Hops between those minima were then tried in rounds, the likeliest to carry the flow first, by nudged elastic bands, and each saddle was converged and relaxed down both sides. It gets the lesser of their gains, and lies no lower than either. A converged elastic band also joins its own ends, at its top, and a low one that failed to was run longer, with twice the images. A band can step over a narrow saddle or a gain, or pass through a minimum or a hop that spans the cell, and so may join its ends too low. A minimum's chain across the cell was counted from the first film. But once the search had ended, up to two refused minima of charge +2 were tested further, if they lay over 0.05 eV under the lowest and had no chain as counted from a film that had relaxed for good. Each was kept if it stayed that low after more tests for a gain, and also after allowing for its change against plain vacancies in a cell four times as large. A gain that those tests found was also added back at any kept minimum that is nearer to its film than to every earlier one. The long-range barrier is the top of the lowest way that was found from a site to its own periodic image, over the cell's lowest site, without the zero-point energy. The diffusivity D is that of one defect in equilibrium on the whole periodic network, as the mean of three axes. The search aims at the lowest way in any direction, so D is often that of one channel, which repeats from cell to cell. Rates are from harmonic transition-state theory with quantum modes and no thermal expansion, times Skodje and Truhlar's tunnelling factor for a parabolic barrier. A prefactor is one saddle's rate divided by exp(−barrier/kT), so it includes the zero-point energy, which the barrier leaves out. Every method's rate has r²SCAN's prefactor, in which any other mode within 15 cm⁻¹ of zero counts as 15. The modes are the whole cell's, at the search's settings. A site's share of the time includes its vibrations' free energy, and a rate from the lowest site counts only for that site's share. Only the sites and saddles that matter most were converged at 540 eV, and have their own hybrids and modes. The rest keep the search's energies, moved as those moved on average, though a hybrid can reorder them by a few tenths of an eV. A linear fit of ours, of the hybrids' energies to interatomic distances, then picked any further minima of charge +2 that a hybrid might put under the lowest, and up to three of those were converged too. One was passed over if it lay in another relaxed film, or if its own or a neighbour's undoing showed a gain in r²SCAN, or by that fit one of over half its depth in a hybrid. No value is the fit's. It also picked saddles to converge, where their assumed heights made a hybrid's way across seem too low or too high. A step's free energy is never taken as lower than that of either end. Where unconverged minima more than halved D in that way, the weightiest were converged too. A missed hop would make D too low, and a missed deeper site too high. A real film also has rarer and deeper sites than one cell, and other defects that trap, so fewer defects should move more slowly there. A formation energy has the Fermi level at the same method's conduction edge, with the atoms at rest, counts O from ½O₂ and H from ½H₂, and has Kumagai and Oba's correction for a charge's images, as the mean over the cell's converged structures at that charge. The level is the Fermi level at which the lowest forms that were found at the two charges tie, wherever they lie in the cell. It's counted from that edge, so one in the gap is negative. D is the vacancy's, as the net flow of O that it carries, and not a tracer's. D at the edge is for the Fermi level at the conduction edge, if the ionised vacancy freely becomes the cell's lowest neutral one, which is assumed not to move. That one's hops would raise it, and a lower neutral form would lower it. It leaves out the charge +1, and the change in vibrations between those two. In, Ga and Zn count as bonded to O within 2.65, 2.35 and 2.5 Å, and to H within 2.45, 2.2 and 2.25. A bond to O is broken or made if it passes that by 0.15 Å on both sides.", "film's_making": "The film is modelled by 8 cubic, periodic and stoichiometric cells of 168 atoms, with no surface and no hydrogen of their own. A learned potential cooled each from a melt, at 10 K/ps from 1,900 to 700 K, at no pressure. r²SCAN relaxed the cells to zero pressure, though a cube keeps a shear stress of about 1 GPa, and aged them: it put a vacancy (neutral, and +2) or a proton at each O, or a hydride beside each metal atom, relaxed, undid that and relaxed again, and kept any form that was over 0.04 eV lower with no O–O or metal–metal bond. A wider search can still find lower ones. A sputtered or ALD film isn't made so, and its structure may differ.", "known_errors": "An ionised vacancy's change fills much of so small a cell, so one cell's figures are rough. In six cells of different compositions, r²SCAN's search went on with more starts at every O, about 65% more hops and a longer anneal at 1,000 K. That found a lower way across in three, by 0.10 to 0.32 eV, and moved the barrier by 0.13 eV (root mean square; 9%) and D at 300 °C by 0.9 of a decade. In 12 cells the lowest site and the two weightiest saddles were converged again in a cell eight times as large, in r²SCAN at the lower cutoff and with no new search. The heights of 19 saddles moved by 0.27 eV (root mean square; 19% of the mean barrier), and by up to 0.8, while 5 didn't converge. None of those cells was of lowered density. A minimum that is nearer to several relaxed films than to the first takes the greatest of their gains, which may be too much. At the search's own sites every method takes r²SCAN's gain, which the lowest has in about a third of the cells. Some of a site's depth in a hybrid may be a gain of the film's that r²SCAN lacks. The remaining tests were of single hops in such films. At the full cutoff and with opposite finite differences, 12 hops' r²SCAN prefactors moved by 0.08 of a decade (root mean square; 20%), but the harmonic approximation itself wasn't tested. At the same structures, 31 r²SCAN barriers differed in VASP by 0.05 eV (root mean square; 6%). Against the RPA at the same structures, 36 barriers of defects with H were on average 12% lower in r²SCAN, and 7 to 8% in HSE06 and DD-PBE0, while HISS's scattered by 12%. For 24 of bare vacancies, the root mean square difference was 5% in HSE06 and DD-PBE0, 10% in r²SCAN and 14% in HISS.", "lab_check": "We found no measured barrier or rate that is known to be this defect's, so these values are unchecked. Models of films' anneals and transistors' drift that were built on like calculations have missed their tests against measurements.", "cell": {"name": "cell 1", "atoms": "Ga48 Zn24 O96", "side_Å": 12.83, "film's_density_g/cm³": 5.08, "defects_per_cm³": "5e+20"}, "search": "757 relaxations and 630 tried hops gave 592 minima and 346 saddles that were kept. Of those, 7 sites and 10 tops were converged at 540 eV and kept, which in r²SCAN at 300 °C have 100% of the defect's time and 90% of the resistance. The main ones are given.", "lowest_sites": [{"site": "O 108 (Ga2Zn)", "film's_change": {"furthest_move": "Ga by 1.83 Å", "move_over_0.5_Å": "1 Ga, 2 O and 2 Zn", "bonds_broken": "2 Ga–O and 2 Zn–O", "bonds_made": "3 Ga–O and 2 Zn–O"}, "over_the_lowest_eV": {"r²SCAN": 0.0, "HSE06": 0.05, "DD-PBE0": 0.07, "HISS": 0.25, "HSE06, relaxed": 0.05}, "share_of_the_defect's_time_in_r²SCAN": {"100 °C": "51%", "400 °C": "30%"}}, {"site": "O 108 (Ga2Zn)", "film's_change": {"furthest_move": "Ga by 1.79 Å", "move_over_0.5_Å": "2 Ga, 6 O and 3 Zn", "bonds_broken": "3 Ga–O and 3 Zn–O", "bonds_made": "3 Ga–O and 4 Zn–O"}, "over_the_lowest_eV": {"r²SCAN": 0.02, "HSE06": 0.0, "DD-PBE0": 0.0, "HISS": 0.14, "HSE06, relaxed": 0.0}, "share_of_the_defect's_time_in_r²SCAN": {"100 °C": "25%", "400 °C": "24%"}}, {"site": "O 108 (Ga2Zn)", "film's_change": {"furthest_move": "Ga by 1.80 Å", "move_over_0.5_Å": "2 Ga, 6 O and 2 Zn", "bonds_broken": "3 Ga–O and 2 Zn–O", "bonds_made": "3 Ga–O and 3 Zn–O"}, "over_the_lowest_eV": {"r²SCAN": 0.05, "HSE06": 0.03, "DD-PBE0": 0.01, "HISS": 0.13, "HSE06, relaxed": 0.03}, "share_of_the_defect's_time_in_r²SCAN": {"100 °C": "23%", "400 °C": "38%"}}, {"site": "O 159 (Ga2Zn2)", "film's_change": {"furthest_move": "Zn by 1.86 Å", "move_over_0.5_Å": "4 Zn, 1 Ga and 7 O", "bonds_broken": "3 Ga–O and 6 Zn–O", "bonds_made": "2 Ga–O and 4 Zn–O"}, "over_the_lowest_eV": {"r²SCAN": 0.14, "HSE06": 0.1, "DD-PBE0": 0.03, "HISS": 0.0, "HSE06, relaxed": 0.1}, "share_of_the_defect's_time_in_r²SCAN": {"100 °C": "1%", "400 °C": "5%"}}], "lowest_way_across_in_r²SCAN": {"steps": 15, "sites": "O 107 (Ga2Zn), O 127 (Ga2Zn), O 73 (Ga2Zn), O 145 (Ga3), O 112 (Ga2Zn), O 107 (Ga2Zn)"}, "limiting_steps": [{"step": "the film rearranges about the defect", "top": "a saddle", "sites": ["Ga2Zn"], "O_moves_Å": 1.5, "film's_change": {"furthest_move": "O by 1.50 Å", "move_over_0.5_Å": "4 O and 1 Ga", "bonds_broken": "2 Ga–O", "bonds_made": "2 Ga–O"}, "moving_O's_metals": "Ga at 1.81 Å (4 O), Zn at 1.94 Å (4 O), Ga at 2.15 Å (5 O)", "atoms_within_3.5_Å_of_the_moving_O_xyz": "O 0.00 0.00 0.00; Ga -1.38 0.94 0.69; Zn 0.89 -0.62 -1.60; Ga 0.08 -1.84 1.11; O 1.64 -2.13 -0.56; O 1.58 -1.15 1.97; Ga 1.55 2.21 -0.72; O -1.60 -2.27 0.50; O -0.93 1.08 2.47; O 2.18 0.85 -1.65; O -3.03 0.40 0.03; O -1.70 -1.13 -2.30; O -1.55 2.75 0.27; Ga 2.82 -1.41 0.66; Ga -2.92 0.18 -1.82", "imaginary_wavenumber_cm⁻¹": 120, "over_the_lowest_site_eV": {"r²SCAN": 1.94, "HSE06": 2.06, "DD-PBE0": 2.14, "HISS": 2.35, "HSE06, relaxed": 2.05}, "prefactor_from_r²SCAN's_lowest_site_THz": {"100 °C": 77.0, "200 °C": 80.0, "300 °C": 81.0, "400 °C": 83.0}, "share_of_the_network's_resistance_in_r²SCAN": {"100 °C": "40%", "400 °C": "14%"}, "sets_the_barrier_in": ["r²SCAN", "HSE06", "DD-PBE0", "HISS", "HSE06, relaxed"]}, {"step": "O moves into the vacancy", "top": "a saddle", "sites": ["Ga2Zn", "Ga2Zn"], "O_moves_Å": 1.68, "film's_change": {"furthest_move": "O by 1.68 Å", "move_over_0.5_Å": "2 O, 2 Ga and 2 Zn", "bonds_broken": "3 Ga–O and 1 Zn–O", "bonds_made": "2 Ga–O and 3 Zn–O"}, "moving_O's_metals": "Ga at 1.86 Å (4 O), Zn at 1.89 Å (4 O)", "atoms_within_3.5_Å_of_the_moving_O_xyz": "O 0.00 0.00 0.00; Ga -1.74 0.57 -0.33; Zn 0.13 -0.25 1.87; Ga 0.97 -1.49 -1.59; O -0.30 -0.73 -2.61; O -2.62 -1.04 -0.83; O -0.25 -2.81 -1.01; O -1.68 -0.60 2.42; O -1.84 1.43 -1.99; O 2.63 -1.51 -0.90; O 1.55 0.93 2.65; O -2.72 1.65 0.85; Ga -1.64 -2.01 -2.05; Ga -0.31 1.07 -3.19; O 1.92 2.88 0.11; Ga 2.60 1.83 1.39", "imaginary_wavenumber_cm⁻¹": 143, "over_the_lowest_site_eV": {"r²SCAN": 2.07, "HSE06": 2.2, "DD-PBE0": 2.35, "HISS": 2.69, "HSE06, relaxed": 2.2}, "prefactor_from_r²SCAN's_lowest_site_THz": {"100 °C": 180.0, "200 °C": 150.0, "300 °C": 130.0, "400 °C": 120.0}, "share_of_the_network's_resistance_in_r²SCAN": {"100 °C": "12%", "400 °C": "32%"}}, {"step": "one O shifts, by under 1.5 Å", "top": "a saddle", "sites": ["Ga2Zn"], "O_moves_Å": 0.79, "film's_change": {"furthest_move": "O by 0.79 Å", "move_over_0.5_Å": "1 O", "bonds_broken": "1 Ga–O"}, "moving_O's_metals": "Ga at 1.80 Å (4 O), Ga at 1.87 Å (5 O)", "atoms_within_3.5_Å_of_the_moving_O_xyz": "O 0.00 0.00 0.00; Ga 0.34 -1.48 0.97; Ga -1.00 1.41 0.73; O -2.52 0.12 -0.27; Ga -1.71 -1.08 -1.60; Zn 1.24 0.13 -2.34; O 1.12 1.93 -1.62; Ga 1.69 2.28 0.06; O 2.31 -1.20 -1.31; O 0.36 2.63 1.24; O -0.94 -1.75 2.23; O -0.21 -1.26 -2.73; O 0.39 -2.99 -0.16; O 2.06 -1.40 1.75; Ga 3.03 -0.64 0.26; O 2.80 1.05 0.86; O -1.78 2.66 -0.53; O -1.91 1.32 2.35", "imaginary_wavenumber_cm⁻¹": 67, "over_the_lowest_site_eV": {"r²SCAN": 1.85, "HSE06": 1.96, "DD-PBE0": 2.07, "HISS": 2.38, "HSE06, relaxed": 1.94}, "prefactor_from_r²SCAN's_lowest_site_THz": {"100 °C": 370.0, "200 °C": 330.0, "300 °C": 320.0, "400 °C": 310.0}, "share_of_the_network's_resistance_in_r²SCAN": {"100 °C": "18%", "400 °C": "16%"}}], "long-range_barrier_eV": {"r²SCAN": 1.94, "HSE06": 2.06, "DD-PBE0": 2.14, "HISS": 2.35, "HSE06, relaxed": 2.06}, "its_range_across_methods": {"eV": 0.41, "percent_of_their_mean": 19}, "that_barrier_plus_the_lowest_site's_formation_energy_eV": {"r²SCAN": 4.76, "HSE06": 5.17, "DD-PBE0": 6.39, "HISS": 6.25, "HSE06, relaxed": 5.21}, "plainly_relaxed_vacancies_over_the_lowest_site_in_r²SCAN_eV": {"least": 0.11, "median": 2.38}, "level_(+2/0)_between_the_lowest_forms,_from_the_conduction_edge_eV": {"r²SCAN": 0.04, "HSE06": -0.18, "DD-PBE0": -0.69, "HISS": -0.39, "HSE06, relaxed": -0.2}, "diffusivity": {"100 °C": {"log10_of_D_in_cm²/s": {"r²SCAN": -27.1, "HSE06": -28.5, "DD-PBE0": -29.7, "HISS": -32.3, "HSE06, relaxed": -28.5}, "range_in_decades": 5.2, "log10_of_D_at_the_edge": {"r²SCAN": -27.1, "HSE06": -32.9, "DD-PBE0": -47.8, "HISS": -42.7, "HSE06, relaxed": -33.6}}, "200 °C": {"log10_of_D_in_cm²/s": {"r²SCAN": -21.7, "HSE06": -22.7, "DD-PBE0": -23.7, "HISS": -25.8, "HSE06, relaxed": -22.7}, "range_in_decades": 4.1, "log10_of_D_at_the_edge": {"r²SCAN": -21.7, "HSE06": -26.1, "DD-PBE0": -37.8, "HISS": -33.9, "HSE06, relaxed": -26.6}}, "300 °C": {"log10_of_D_in_cm²/s": {"r²SCAN": -18.1, "HSE06": -19.0, "DD-PBE0": -19.8, "HISS": -21.5, "HSE06, relaxed": -19.0}, "range_in_decades": 3.4}, "400 °C": {"log10_of_D_in_cm²/s": {"r²SCAN": -15.6, "HSE06": -16.4, "DD-PBE0": -17.1, "HISS": -18.5, "HSE06, relaxed": -16.4}, "range_in_decades": 2.9, "log10_of_D_at_the_edge": {"r²SCAN": -15.7, "HSE06": -18.5, "DD-PBE0": -26.7, "HISS": -24.2, "HSE06, relaxed": -18.9}}}, "Arrhenius_fit_of_D": {"activation_energy_eV": {"r²SCAN": 1.9, "HSE06": 2.02, "DD-PBE0": 2.1, "HISS": 2.3, "HSE06, relaxed": 2.01}, "log10_of_D0_in_cm²/s": {"r²SCAN": -1.4, "HSE06": -1.3, "DD-PBE0": -1.3, "HISS": -1.3, "HSE06, relaxed": -1.3}}, "notes": ["The defect was undone at 51 minima of charge +2, and the film gained under 0.05 eV at each."], "run_times": ["rough r²SCAN relaxations of a search, in our DFT code (168 atoms): 35 s on 8 vCPUs (AMD EPYC).", "rough r²SCAN searches for saddles, from guesses or nudged elastic bands, with their descents, in our DFT code, 210 runs (167 atoms): 24 to 142 s each on one H200.", "rough r²SCAN relaxations of a search, in our DFT code, 159 runs (168 atoms): 7 to 32 s each on one H200.", "r²SCAN relaxation and single point, in our DFT code, 8 runs (167 atoms): 10 to 16 s each on one H200.", "single points in HSE06, DD-PBE0, HISS, with the search for lower states, in our DFT code, 17 runs (167 atoms): 34 to 42 s each on one H200.", "HSE06 relaxation and single point, in our DFT code, 8 runs (167 atoms): 18 to 25 s each on one H200.", "the whole cell's rough r²SCAN force constants, by finite differences, in our DFT code, 16 runs (167 atoms): 100 to 123 s each on one H200.", "r²SCAN saddle search and single point, in our DFT code, 9 runs (167 atoms): 11 to 15 s each on one H200.", "HSE06 saddle search and single point, in our DFT code, 9 runs (167 atoms): 22 to 33 s each on one H200.", "the molecule O₂ in each method, in our DFT code (2 atoms): 43 s on one H200."]}